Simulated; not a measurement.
{"material": "P2₁ HfZrO₄(001) [ferroelectric hafnia (100)] on R-3m CdCN₂(01-12)", "family": "junctions of semiconductors and insulators", "design": {"substrate": "CdCN2", "film": "HfZrO4 P2_1", "fit": 1}, "method": "One abrupt interface between two stoichiometric slabs in vacuum, at 0 K, with the film strained to the substrate. Indices are on the axes of each space group's standard setting. Each crystal was relaxed beforehand in r²SCAN+rVV10 in VASP. The learned potential PET-MAD ranked its faces and endings, and with D3 chose the arrangement, and but for magnetic metals and some other magnets set the film's thinning and inner displacements and each slab's far face, which DFT holds as they are. r²SCAN+rVV10 in our DFT code (PAW, 480 eV, dipole correction) relaxed up to 6 Å on each side of the interface, and the same atoms of each slab alone, for up to three pairs of endings. The values are those of the pair with the highest work of separation less the cost of its two cuts, which is the potential's less what the bare slabs gain in DFT. Band edges are those of the unstrained bulk crystals in HSE06, plus any spin–orbit shift from r²SCAN in VASP, lined up by the atoms' potentials in each slab's middle, and followed to the interface along any field there.", "check_against_measurements": {"summary": "The valence offsets were compared with published measurements on 103 pairs, whatever face was measured, and the conduction offsets on 40, many of them derived from measured gaps. They were 0.91 and 0.93 eV off (root mean square). Half of the valence offsets were within 0.38 eV, but 19 missed by over 1 eV, and the worst by 3.9 eV. Sorted afterwards, those with a face that is said to be made neutral by a partly filled plane, or with a warning of a field, did no better than predicting no change, and those with a gap of over 6 eV were about 1.2 eV off. The work and the dipole are unchecked. About a fifth of the library was added after this comparison: most of its magnets, ordered alloys and semimetals, every crystal of over 24 atoms, and those with Pr, Nd or a noble gas.", "properties": {"valence offset": {"bar": "missed, with a mean error in a change of 0.92 eV, against a bar of 0.35 and 1.76 for predicting no change", "least_change_taken_as_resolved": "0.95 eV"}, "conduction offset": {"bar": "missed, with a mean error in a change of 0.70 eV, against a bar of 0.35 and 1.42 for predicting no change", "least_change_taken_as_resolved": "0.95 eV"}}}, "known_limit": "Our DFT code often warns that a k-mesh, which is shifted off Γ, lacks the crystal's symmetry. For 107 bulk crystals with that warning, the HSE06 gaps were within 0.1 eV of VASP's. Its effect on the slabs is untested.", "warnings": ["Under this face, HfZrO₄'s ordered cell has planes with unlike shares of Hf and Zr, where a random alloy's are alike. So its bare levels and the values belong to this ordering and ending, and needn't be the alloy's.", "HfZrO₄ is a small ordered cell, which stands for a crystal whose mixed atoms are usually disordered. Its gap and band edges may differ from a random one's by a few tenths of an eV.", "Nothing tests how far the two crystals would react in time, or whether this interface could be grown. Other faces, endings or oxygen contents can give very different values."], "caution": "Some of these results are doubtful; see the notes after them.", "substrate": {"formula": "CdCN2", "space_group": "R-3m", "lattice_lengths_A": [3.533, 3.533, 14.586], "face": "(01-12)", "cells_in_the_ending": 1, "outer_planes_before_relaxing": "N, CdC at 0.5 Å, N at 1.0 Å, N at 2.8 Å", "on_the_relaxed_bare_face": "each element's outermost atom lies at a depth of 0.0 Å for N, 0.3 Å for C and 0.4 Å for Cd", "hse06_gap_eV": 3.6, "r2scan_rvv10_gap_without_spin_orbit_coupling_eV": 2.73, "spin_orbit_coupling_included": true, "bare_ionisation_energy_eV": 5.71, "bare_electron_affinity_eV": 2.11}, "film": {"formula": "HfZrO4", "space_group": "P2_1", "lattice_lengths_A": [5.039, 5.06, 5.247], "face": "(001)", "cells_in_the_ending": 1, "outer_planes_before_relaxing": "O, O at 0.5 Å, Zr at 1.1 Å, Zr at 1.4 Å (the cut goes through a plane of O₂, and leaves it partly filled, with O)", "on_the_relaxed_bare_face": "each element's outermost atom lies at a depth of 0.0 Å for O, 0.9 Å for Zr and 3.5 Å for Hf", "note": "The lattice lengths are the unstrained crystal's, and the bare levels the strained film's.", "hse06_gap_eV": 5.72, "r2scan_rvv10_gap_without_spin_orbit_coupling_eV": 4.6, "spin_orbit_coupling_included": true, "bare_ionisation_energy_eV": 8.14, "bare_electron_affinity_eV": 2.42}, "fit": "3 cells of HfZrO₄(001) on 4 of CdCN₂(01-12), with [110] along [2-1-10], in 74.5 Å² and 256 atoms; the film is strained by −1.0% and −1.6% in the plane and +1.2% along its normal", "values": {"valence_offset_eV": -1.51, "conduction_offset_eV": 0.61, "work_of_separation_J_per_m2": 1.0, "shortest_distance_across_A": 2.16, "interface_dipole_eV": 0.92, "alignment": "straddling (type I), with the lower conduction edge in CdCN₂ and the higher valence edge in CdCN₂"}, "standard_errors": {"work_of_separation_J_per_m2": 0.03, "valence_offset_eV": 0.19, "conduction_offset_eV": 0.19, "interface_dipole_eV": 0.12, "shortest_distance_across_A": 0.02}, "definitions": {"valence_offset_eV": "The film's valence edge less the substrate's.", "conduction_offset_eV": "The film's conduction edge less the substrate's.", "work_of_separation_J_per_m2": "The energy to part the interface into two relaxed slabs, with the film still strained.", "shortest_distance_across_A": "The shortest distance between an atom of the substrate and one of the film.", "interface_dipole_eV": "How far joining raises the film's levels against the substrate's, from where a common vacuum level puts them.", "standard_errors": "Rough allowances for tied endings, a field in a slab, charge in r²SCAN's bands or a semimetal's gap on the k-mesh. They aren't statistical, and leave out the method's own error."}, "search": ["the learned potential PET-MAD, with D3's dispersion, relaxed 32 placings of 2 pairs of endings, and has a work of separation of 0.92 J/m² for this one", "CdCN₂ ends, before relaxing and in one cell of its face, in N, CdC at 0.5 Å, N at 1.0 Å, N at 2.8 Å", "HfZrO₄ ends, before relaxing and in one cell of its face, in O, O at 0.5 Å, Zr at 1.1 Å, Zr at 1.4 Å (the cut goes through a plane of O₂, and leaves it partly filled, with O)", "HfZrO₄'s indices are on its ordered cell's axes, and its (001) is the (100) face of its parent ferroelectric hafnia", "HfZrO₄ is chiral, and the search may have laid it in either hand"], "other_endings": ["in the same DFT with HfZrO₄ ending in O, O at 0.5 Å, Hf at 1.0 Å, Hf at 1.4 Å (the cut goes through a plane of O₂, and leaves it partly filled, with O), which ranks 0.01 J/m² behind: valence offset −1.89 eV, conduction offset +0.23 eV, dipole +1.15 eV and work of separation 0.93 J/m², with a bare ionisation energy of 8.75 eV for HfZrO₄ and O–Cd nearest across (its joined cell's furthest atom, of N, moved 1.21 Å; less sure, for a rearranged joined cell)", "another pair of endings ties with the first, in this ranking or in the potential's alone, so its values could have come first"], "bonding": "shortest distance across 2.16 Å (O–Cd, the film's atom first); contacts within 1.17 times their covalent radii and 0.7 Å of both atoms' shortest: O–Cd 5.4 per nm² at 2.16–2.31 Å, Zr–N 5.4 per nm² at 2.22–2.77 Å, Zr–C 1.3 per nm² at 2.87 Å", "structure": {"cell_A": [[-7.066, 0.0, 0.0], [-3.533, -10.545, 0.0], [0.0, 0.0, 53.76]], "symbols": "N Cd C N N Cd C N N Cd C N N Cd C N N Cd C N N Cd C N N Cd C N N Cd C N N Cd C N N Cd C N N Cd C N N Cd C N N Cd C N N Cd C N N Cd C N N Cd C N N Cd C N N Cd C N N Cd C N N Cd C N N Cd C N N Cd C N N Cd C N N Cd C N N Cd C N N Cd C N N Cd C N N Cd C N O O Hf Hf O O O O Zr Zr O O O O Hf Hf O O O O Zr Zr O O O O Hf Hf O O O O Zr Zr O O O O Hf Hf O O O O Zr Zr O O O O Hf Hf O O O O Zr Zr O O O O Hf Hf O O O O Zr Zr O O O O Hf Hf O O O O Zr Zr O O O O Hf Hf O O O O Zr Zr O O O O Hf Hf O O O O Zr Zr O O O O Hf Hf O O O O Zr Zr O O O O Hf Hf O O O O Zr Zr O O O O Hf Hf O O O O Zr Zr O O", "substrate_atoms": 112, "positions_from_the_learned_potential_A": [[-5.3, -3.39, 6.89], [-7.06, -2.0, 7.29], [-5.3, -4.57, 7.2], [-5.3, -0.49, 7.54], [-3.53, -2.14, 9.64], [-5.3, -0.65, 9.98], [-7.07, -3.29, 10.05], [-7.06, -4.45, 10.46], [-5.3, -0.96, 12.34], [-7.07, -4.73, 12.82], [-5.3, -2.1, 12.82], [-5.3, -3.23, 13.29], [-3.53, -5.05, 15.16], [-5.3, -3.55, 15.64], [-7.07, -0.91, 15.64], [-7.07, -2.05, 16.11], [-5.3, -3.87, 17.98], [-7.07, -2.37, 18.46], [-5.3, -5.0, 18.46], [-5.3, -0.86, 18.93], [-3.54, -2.69, 20.78], [-5.3, -1.19, 21.25], [-7.06, -3.8, 21.32], [-7.07, -4.91, 21.85], [-5.32, -1.48, 23.56], [-6.98, -5.37, 24.21], [-5.36, -2.57, 24.11], [-5.38, -3.66, 24.67], [-1.76, -3.39, 6.89], [-3.53, -2.0, 7.29], [-1.76, -4.57, 7.2], [-1.76, -0.49, 7.54], [-7.07, -2.14, 9.64], [-1.77, -0.65, 9.98], [-3.53, -3.29, 10.05], [-3.53, -4.45, 10.46], [-1.77, -0.96, 12.34], [-3.53, -4.73, 12.82], [-1.77, -2.1, 12.82], [-1.77, -3.23, 13.29], [-7.07, -5.05, 15.16], [-1.77, -3.55, 15.64], [-3.53, -0.91, 15.64], [-3.53, -2.05, 16.11], [-1.77, -3.87, 17.98], [-3.53, -2.37, 18.46], [-1.77, -5.0, 18.46], [-1.77, -0.86, 18.93], [-7.07, -2.7, 20.79], [-1.77, -1.19, 21.26], [-3.53, -3.79, 21.3], [-3.53, -4.91, 21.81], [-1.79, -1.59, 23.52], [-3.61, -5.33, 24.08], [-1.68, -2.18, 24.57], [-1.56, -2.63, 25.7], [-5.3, -8.67, 6.89], [-7.06, -7.28, 7.29], [-5.3, -9.84, 7.2], [-5.3, -5.76, 7.54], [-3.53, -7.41, 9.64], [-5.3, -5.92, 9.98], [-7.07, -8.57, 10.05], [-7.06, -9.72, 10.46], [-5.3, -6.24, 12.34], [-7.07, -10.01, 12.82], [-5.3, -7.37, 12.82], [-5.3, -8.5, 13.29], [-3.53, -10.33, 15.16], [-5.3, -8.82, 15.64], [-7.07, -6.19, 15.64], [-7.07, -7.32, 16.11], [-5.3, -9.14, 17.98], [-7.07, -7.64, 18.46], [-5.3, -10.28, 18.46], [-5.3, -6.14, 18.93], [-3.52, -7.91, 20.81], [-5.31, -6.43, 21.27], [-7.08, -9.08, 21.24], [-7.08, -10.23, 21.67], [-5.29, -6.79, 23.59], [-7.11, -10.49, 24.06], [-5.3, -7.97, 23.95], [-5.31, -9.14, 24.28], [-8.83, -8.67, 6.89], [-3.53, -7.28, 7.29], [-8.83, -9.84, 7.2], [-8.83, -5.76, 7.54], [-7.07, -7.41, 9.64], [-8.83, -5.92, 9.98], [-3.53, -8.57, 10.05], [-3.53, -9.72, 10.46], [-8.83, -6.24, 12.34], [-3.53, -10.01, 12.82], [-8.83, -7.37, 12.82], [-8.83, -8.5, 13.29], [-7.07, -10.33, 15.16], [-8.83, -8.82, 15.64], [-3.53, -6.19, 15.64], [-3.53, -7.32, 16.11], [-8.83, -9.14, 17.98], [-3.53, -7.64, 18.46], [-8.83, -10.28, 18.46], [-8.83, -6.14, 18.93], [-7.08, -7.93, 20.81], [-8.82, -6.4, 21.28], [-3.52, -9.06, 21.22], [-3.53, -10.22, 21.64], [-8.82, -6.6, 23.66], [-10.52, -10.38, 23.97], [-8.8, -7.79, 24.03], [-8.79, -8.93, 24.42], [-8.72, -9.47, 46.87], [-5.29, -2.6, 46.68], [-3.41, -2.5, 45.94], [-7.04, -2.48, 45.73], [-3.84, -0.82, 45.05], [-3.52, -4.14, 44.79], [-1.74, -2.39, 44.26], [-5.73, -2.6, 43.9], [-5.24, -0.67, 43.29], [-5.15, -4.29, 42.99], [-3.56, -1.34, 42.4], [-6.84, -0.85, 41.95], [-8.59, -9.65, 41.65], [-5.35, -3.12, 41.17], [-3.37, -2.54, 40.64], [-7.03, -2.4, 40.3], [-4.08, -0.86, 39.78], [-3.57, -4.08, 39.25], [-1.8, -2.33, 39.07], [-5.87, -2.62, 38.53], [-5.25, -0.65, 37.99], [-5.13, -4.29, 37.65], [-3.58, -1.4, 37.12], [-6.82, -0.86, 36.57], [-8.59, -9.65, 36.38], [-5.35, -3.12, 35.86], [-3.37, -2.54, 35.34], [-7.03, -2.4, 34.99], [-4.08, -0.86, 34.47], [-3.57, -4.08, 33.94], [-1.8, -2.33, 33.76], [-5.87, -2.62, 33.22], [-5.25, -0.65, 32.68], [-5.13, -4.29, 32.34], [-3.58, -1.39, 31.81], [-6.83, -0.86, 31.3], [-8.6, -9.65, 31.02], [-5.33, -3.08, 30.54], [-3.36, -2.56, 30.02], [-7.02, -2.43, 29.71], [-4.01, -0.88, 29.09], [-3.56, -4.1, 28.65], [-1.8, -2.35, 28.4], [-5.79, -2.6, 27.8], [-5.26, -0.69, 27.34], [-5.2, -4.3, 26.98], [-3.58, -0.71, 26.25], [-6.92, -0.38, 26.15], [-5.19, -5.95, 46.87], [-5.29, -9.63, 46.68], [-3.41, -9.53, 45.94], [-7.04, -9.51, 45.73], [-3.84, -7.85, 45.05], [-7.05, -0.62, 44.79], [-8.81, -9.42, 44.26], [-5.73, -9.63, 43.9], [-5.24, -7.7, 43.29], [-1.62, -0.78, 42.99], [-3.56, -8.37, 42.4], [-6.84, -7.88, 41.95], [-5.06, -6.13, 41.65], [-5.35, -10.15, 41.17], [-3.37, -9.57, 40.64], [-7.03, -9.43, 40.3], [-4.08, -7.89, 39.78], [-7.1, -0.57, 39.25], [-8.87, -9.36, 39.07], [-5.87, -9.65, 38.53], [-5.25, -7.68, 37.99], [-1.6, -0.77, 37.65], [-3.58, -8.43, 37.12], [-6.82, -7.89, 36.57], [-5.05, -6.13, 36.38], [-5.35, -10.15, 35.86], [-3.37, -9.57, 35.34], [-7.03, -9.43, 34.99], [-4.08, -7.89, 34.47], [-7.1, -0.57, 33.94], [-8.87, -9.36, 33.76], [-5.87, -9.65, 33.22], [-5.25, -7.68, 32.68], [-1.6, -0.77, 32.34], [-3.58, -8.42, 31.81], [-6.83, -7.9, 31.31], [-5.07, -6.12, 31.01], [-5.34, -10.12, 30.56], [-3.39, -9.57, 30.02], [-7.02, -9.46, 29.69], [-3.96, -7.89, 29.1], [-7.07, -0.63, 28.73], [-8.85, -9.38, 28.28], [-5.71, -9.64, 27.93], [-5.32, -7.77, 27.29], [-1.6, -0.82, 27.09], [-3.58, -7.71, 26.31], [-6.98, -7.58, 26.14], [-1.66, -2.44, 46.87], [-8.82, -6.12, 46.68], [-6.94, -6.02, 45.94], [-3.51, -6.0, 45.73], [-7.38, -4.34, 45.05], [-7.05, -7.65, 44.79], [-5.28, -5.9, 44.26], [-2.19, -6.11, 43.9], [-1.71, -4.18, 43.29], [-8.69, -7.81, 42.99], [-7.1, -4.86, 42.4], [-3.3, -4.36, 41.95], [-1.53, -2.62, 41.65], [-8.88, -6.63, 41.17], [-6.9, -6.05, 40.64], [-3.5, -5.92, 40.3], [-7.61, -4.38, 39.78], [-7.1, -7.6, 39.25], [-5.33, -5.84, 39.07], [-2.33, -6.14, 38.53], [-1.72, -4.16, 37.99], [-8.66, -7.8, 37.65], [-7.12, -4.91, 37.12], [-3.29, -4.37, 36.57], [-1.52, -2.62, 36.38], [-8.88, -6.63, 35.86], [-6.9, -6.05, 35.34], [-3.5, -5.92, 34.99], [-7.61, -4.38, 34.47], [-7.1, -7.6, 33.94], [-5.33, -5.84, 33.76], [-2.33, -6.14, 33.22], [-1.72, -4.16, 32.68], [-8.66, -7.8, 32.34], [-7.12, -4.91, 31.81], [-3.3, -4.37, 31.28], [-1.51, -2.62, 31.05], [-8.88, -6.58, 30.59], [-6.93, -6.06, 30.0], [-3.5, -5.94, 29.65], [-7.49, -4.35, 29.09], [-7.06, -7.67, 28.75], [-5.3, -5.89, 28.28], [-2.09, -6.1, 28.02], [-1.73, -4.19, 27.29], [-8.75, -7.76, 27.05], [-7.1, -4.84, 26.37], [-3.39, -4.66, 26.12]], "relaxed_positions_A": [[-5.3, -3.39, 6.89], [-7.06, -2.0, 7.29], [-5.3, -4.57, 7.2], [-5.3, -0.49, 7.54], [-3.53, -2.14, 9.64], [-5.3, -0.65, 9.98], [-7.07, -3.29, 10.05], [-7.06, -4.45, 10.46], [-5.3, -0.96, 12.34], [-7.07, -4.73, 12.82], [-5.3, -2.1, 12.82], [-5.3, -3.23, 13.29], [-3.53, -5.05, 15.16], [-5.3, -3.55, 15.64], [-7.07, -0.91, 15.64], [-7.07, -2.05, 16.11], [-5.3, -3.87, 17.98], [-7.07, -2.37, 18.46], [-5.3, -5.0, 18.46], [-5.3, -0.86, 18.93], [-3.53, -2.7, 20.78], [-5.3, -1.2, 21.24], [-7.07, -3.82, 21.34], [-7.07, -4.92, 21.88], [-5.33, -1.49, 23.56], [-6.99, -5.44, 24.23], [-5.36, -2.6, 24.1], [-5.39, -3.69, 24.64], [-1.76, -3.39, 6.89], [-3.53, -2.0, 7.29], [-1.76, -4.57, 7.2], [-1.76, -0.49, 7.54], [-7.07, -2.14, 9.64], [-1.77, -0.65, 9.98], [-3.53, -3.29, 10.05], [-3.53, -4.45, 10.46], [-1.77, -0.96, 12.34], [-3.53, -4.73, 12.82], [-1.77, -2.1, 12.82], [-1.77, -3.23, 13.29], [-7.07, -5.05, 15.16], [-1.77, -3.55, 15.64], [-3.53, -0.91, 15.64], [-3.53, -2.05, 16.11], [-1.77, -3.87, 17.98], [-3.53, -2.37, 18.46], [-1.77, -5.0, 18.46], [-1.77, -0.86, 18.93], [-7.06, -2.72, 20.79], [-1.76, -1.2, 21.25], [-3.53, -3.81, 21.31], [-3.52, -4.92, 21.84], [-1.8, -1.61, 23.5], [-3.6, -5.37, 24.08], [-1.68, -2.19, 24.56], [-1.55, -2.63, 25.7], [-5.3, -8.67, 6.89], [-7.06, -7.28, 7.29], [-5.3, -9.84, 7.2], [-5.3, -5.76, 7.54], [-3.53, -7.41, 9.64], [-5.3, -5.92, 9.98], [-7.07, -8.57, 10.05], [-7.06, -9.72, 10.46], [-5.3, -6.24, 12.34], [-7.07, -10.01, 12.82], [-5.3, -7.37, 12.82], [-5.3, -8.5, 13.29], [-3.53, -10.33, 15.16], [-5.3, -8.82, 15.64], [-7.07, -6.19, 15.64], [-7.07, -7.32, 16.11], [-5.3, -9.14, 17.98], [-7.07, -7.64, 18.46], [-5.3, -10.28, 18.46], [-5.3, -6.14, 18.93], [-3.52, -7.91, 20.8], [-5.31, -6.44, 21.27], [-7.08, -9.09, 21.24], [-7.08, -10.23, 21.68], [-5.28, -6.83, 23.58], [-7.11, -10.53, 24.04], [-5.3, -8.01, 23.95], [-5.31, -9.16, 24.33], [-8.83, -8.67, 6.89], [-3.53, -7.28, 7.29], [-8.83, -9.84, 7.2], [-8.83, -5.76, 7.54], [-7.07, -7.41, 9.64], [-8.83, -5.92, 9.98], [-3.53, -8.57, 10.05], [-3.53, -9.72, 10.46], [-8.83, -6.24, 12.34], [-3.53, -10.01, 12.82], [-8.83, -7.37, 12.82], [-8.83, -8.5, 13.29], [-7.07, -10.33, 15.16], [-8.83, -8.82, 15.64], [-3.53, -6.19, 15.64], [-3.53, -7.32, 16.11], [-8.83, -9.14, 17.98], [-3.53, -7.64, 18.46], [-8.83, -10.28, 18.46], [-8.83, -6.14, 18.93], [-7.08, -7.94, 20.81], [-8.82, -6.41, 21.28], [-3.52, -9.07, 21.22], [-3.52, -10.22, 21.64], [-8.82, -6.67, 23.66], [-10.53, -10.42, 23.96], [-8.81, -7.84, 24.07], [-8.79, -8.97, 24.52], [-8.72, -9.46, 46.85], [-5.29, -2.6, 46.66], [-3.4, -2.5, 45.92], [-7.04, -2.48, 45.71], [-3.84, -0.82, 45.03], [-3.51, -4.13, 44.77], [-1.74, -2.38, 44.24], [-5.72, -2.59, 43.88], [-5.24, -0.67, 43.27], [-5.15, -4.29, 42.96], [-3.56, -1.34, 42.38], [-6.83, -0.84, 41.93], [-8.59, -9.64, 41.63], [-5.35, -3.11, 41.15], [-3.37, -2.53, 40.62], [-7.03, -2.4, 40.28], [-4.08, -0.86, 39.76], [-3.57, -4.08, 39.23], [-1.8, -2.32, 39.05], [-5.86, -2.62, 38.51], [-5.25, -0.64, 37.97], [-5.13, -4.28, 37.63], [-3.58, -1.39, 37.1], [-6.82, -0.85, 36.55], [-8.59, -9.64, 36.36], [-5.35, -3.11, 35.84], [-3.37, -2.53, 35.32], [-7.03, -2.4, 34.97], [-4.08, -0.86, 34.45], [-3.57, -4.08, 33.92], [-1.8, -2.32, 33.74], [-5.87, -2.62, 33.2], [-5.25, -0.64, 32.66], [-5.13, -4.28, 32.32], [-3.58, -1.39, 31.79], [-6.83, -0.85, 31.29], [-8.6, -9.64, 31.0], [-5.33, -3.08, 30.52], [-3.36, -2.55, 30.0], [-7.01, -2.42, 29.69], [-4.02, -0.87, 29.07], [-3.56, -4.09, 28.64], [-1.8, -2.34, 28.39], [-5.78, -2.59, 27.77], [-5.28, -0.68, 27.3], [-5.2, -4.3, 26.96], [-3.59, -0.7, 26.24], [-6.94, -0.37, 26.14], [-5.19, -5.95, 46.85], [-5.29, -9.63, 46.66], [-3.4, -9.53, 45.92], [-7.04, -9.51, 45.71], [-3.84, -7.85, 45.03], [-7.05, -0.62, 44.77], [-8.81, -9.41, 44.24], [-5.72, -9.62, 43.88], [-5.24, -7.7, 43.27], [-1.62, -0.77, 42.96], [-3.56, -8.37, 42.38], [-6.83, -7.87, 41.93], [-5.06, -6.13, 41.63], [-5.35, -10.14, 41.15], [-3.37, -9.56, 40.62], [-7.03, -9.43, 40.28], [-4.08, -7.89, 39.76], [-7.1, -0.56, 39.23], [-8.86, -9.35, 39.05], [-5.86, -9.65, 38.51], [-5.25, -7.67, 37.97], [-1.59, -0.77, 37.63], [-3.58, -8.42, 37.1], [-6.82, -7.88, 36.55], [-5.05, -6.13, 36.36], [-5.35, -10.14, 35.84], [-3.37, -9.56, 35.32], [-7.03, -9.43, 34.97], [-4.08, -7.89, 34.45], [-7.1, -0.56, 33.92], [-8.87, -9.35, 33.74], [-5.87, -9.65, 33.2], [-5.25, -7.67, 32.66], [-1.59, -0.77, 32.32], [-3.58, -8.42, 31.79], [-6.83, -7.9, 31.29], [-5.07, -6.12, 31.0], [-5.34, -10.13, 30.53], [-3.39, -9.56, 29.99], [-7.02, -9.46, 29.66], [-3.98, -7.88, 29.09], [-7.06, -0.62, 28.71], [-8.85, -9.37, 28.24], [-5.71, -9.63, 27.9], [-5.32, -7.75, 27.27], [-1.61, -0.81, 27.07], [-3.59, -7.65, 26.31], [-6.96, -7.51, 26.13], [-1.65, -2.43, 46.85], [-8.82, -6.11, 46.66], [-6.94, -6.01, 45.92], [-3.51, -5.99, 45.71], [-7.38, -4.33, 45.03], [-7.05, -7.65, 44.77], [-5.28, -5.9, 44.24], [-2.19, -6.11, 43.88], [-1.7, -4.18, 43.27], [-8.69, -7.8, 42.96], [-7.09, -4.85, 42.38], [-3.3, -4.36, 41.93], [-1.53, -2.61, 41.63], [-8.88, -6.63, 41.15], [-6.9, -6.05, 40.62], [-3.5, -5.91, 40.28], [-7.61, -4.37, 39.76], [-7.1, -7.59, 39.23], [-5.33, -5.84, 39.05], [-2.33, -6.13, 38.51], [-1.72, -4.16, 37.97], [-8.66, -7.8, 37.63], [-7.11, -4.91, 37.1], [-3.29, -4.37, 36.55], [-1.52, -2.61, 36.36], [-8.88, -6.63, 35.84], [-6.9, -6.05, 35.32], [-3.5, -5.91, 34.97], [-7.61, -4.37, 34.45], [-7.1, -7.59, 33.92], [-5.33, -5.84, 33.74], [-2.33, -6.13, 33.2], [-1.72, -4.16, 32.66], [-8.66, -7.8, 32.32], [-7.11, -4.91, 31.79], [-3.29, -4.36, 31.26], [-1.51, -2.61, 31.04], [-8.88, -6.59, 30.57], [-6.93, -6.06, 29.98], [-3.49, -5.93, 29.63], [-7.49, -4.34, 29.08], [-7.06, -7.66, 28.74], [-5.3, -5.88, 28.27], [-2.08, -6.1, 28.01], [-1.74, -4.19, 27.28], [-8.74, -7.74, 27.01], [-7.1, -4.84, 26.38], [-3.39, -4.67, 26.12]], "largest_force_eV_per_A": 0.078}, "notes_on_the_results": {"warnings": ["HfZrO₄'s bare levels, and so the dipole, are those of its partly filled plane, and may be far from a real surface's. So may the line-up, where the crystals hardly bond.", "The joined cell has rearranged, moving an atom of N in CdCN₂ by 1.6 Å, and another search could end elsewhere.", "Alone, the slab of HfZrO₄ has rearranged, moving an atom of O by 1.4 Å. Its bare levels are that slab's, and the work is measured against it."]}, "run_times": ["structure search with the learned potential PET-MAD and D3 (256 atoms): 817 s on 16 vCPUs (AMD EPYC).", "r²SCAN+rVV10 potentials and edges of a bulk crystal in our DFT code, 2 runs (4 to 12 atoms): 4 to 9 s each on 16 vCPUs (AMD EPYC).", "HSE06 band edges of a bulk crystal in our DFT code, 2 runs (4 to 12 atoms): 6 to 15 s each on 16 vCPUs (AMD EPYC, Intel Xeon).", "r²SCAN+rVV10 relaxation of a slab in our DFT code, 5 runs (112 to 256 atoms): 155 to 964 s each on 16 vCPUs (AMD EPYC, Intel Xeon).", "r²SCAN+rVV10 single point of a slab in our DFT code, 5 runs (112 to 256 atoms): 65 to 253 s each on 16 vCPUs (AMD EPYC, Intel Xeon)."]}